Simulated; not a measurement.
{"material": "C2/m ZnV₂O₆(10-1) on P-62m CaAgAs(10-10)", "family": "junctions of semiconductors and insulators", "design": {"substrate": "CaAgAs", "film": "ZnV2O6", "fit": 1}, "method": "One abrupt interface between two stoichiometric slabs in vacuum, at 0 K, with the film strained to the substrate. Indices are on the axes of each space group's standard setting. Each crystal was relaxed beforehand in r²SCAN+rVV10 in VASP. The learned potential PET-MAD ranked its faces and endings, and with D3 chose the arrangement, and but for magnetic metals and some other magnets set the film's thinning and inner displacements and each slab's far face, which DFT holds as they are. r²SCAN+rVV10 in our DFT code (PAW, 480 eV, dipole correction) relaxed up to 6 Å on each side of the interface, and the same atoms of each slab alone, for up to three pairs of endings. The values are those of the pair with the highest work of separation less the cost of its two cuts, which is the potential's less what the bare slabs gain in DFT. Band edges are those of the unstrained bulk crystals in HSE06, plus any spin–orbit shift, lined up by the atoms' potentials in each slab's middle, and followed to the interface along any field there. The spin–orbit shifts of CaAgAs are HSE06's own, on that build. They're how far the whole zone's edges move, against the mean potential, when the coupling is turned on. The spin–orbit shifts of ZnV₂O₆ are from r²SCAN in VASP.", "check_against_measurements": {"summary": "The valence offsets were compared with published measurements on 103 pairs, whatever face was measured, and the conduction offsets on 40, many of them derived from measured gaps. They were 0.91 and 0.93 eV off (root mean square). Half of the valence offsets were within 0.38 eV, but 19 missed by over 1 eV, and the worst by 3.9 eV. Sorted afterwards, those with a face that is said to be made neutral by a partly filled plane, or with a warning of a field, did no better than predicting no change, and those with a gap of over 6 eV were about 1.2 eV off. The work and the dipole are unchecked. About a fifth of the library was added after this comparison: most of its magnets, ordered alloys and semimetals, every crystal of over 24 atoms, and those with Pr, Nd or a noble gas.", "properties": {"valence offset": {"bar": "missed, with a mean error in a change of 0.92 eV, against a bar of 0.35 and 1.76 for predicting no change", "least_change_taken_as_resolved": "0.95 eV"}, "conduction offset": {"bar": "missed, with a mean error in a change of 0.70 eV, against a bar of 0.35 and 1.42 for predicting no change", "least_change_taken_as_resolved": "0.95 eV"}}}, "known_limit": "Our DFT code often warns that a k-mesh, which is shifted off Γ, lacks the crystal's symmetry. For 107 bulk crystals with that warning, the HSE06 gaps were within 0.1 eV of VASP's. Its effect on the slabs is untested.", "warnings": ["Nothing tests how far the two crystals would react in time, or whether this interface could be grown. Other faces, endings or oxygen contents can give very different values."], "caution": "Some of these results are doubtful; see the notes after them.", "substrate": {"formula": "CaAgAs", "space_group": "P-62m", "lattice_lengths_A": [7.18, 7.18, 4.264], "face": "(10-10)", "cells_in_the_ending": 1, "outer_planes_before_relaxing": "CaAgAs, Ag at 1.6 Å, As at 2.1 Å, Ca at 2.6 Å", "on_the_relaxed_bare_face": "each element's outermost atom lies at a depth of 0.0 Å for As, 0.1 Å for Ca and 0.3 Å for Ag", "hse06_gap_eV": 0.06, "r2scan_rvv10_gap_without_spin_orbit_coupling_eV": 0.1, "spin_orbit_coupling_included": true, "bare_ionisation_energy_eV": 3.32, "bare_electron_affinity_eV": 3.26}, "film": {"formula": "ZnV2O6", "space_group": "C2/m", "lattice_lengths_A": [9.21, 3.495, 6.505], "face": "(10-1)", "cells_in_the_ending": 1, "outer_planes_before_relaxing": "O, O at 0.4 Å, VO at 0.9 Å, ZnV at 1.3 Å", "on_the_relaxed_bare_face": "each element's outermost atom lies at a depth of 0.0 Å for O, 0.7 Å for V and 1.2 Å for Zn", "note": "The lattice lengths are the unstrained crystal's, and the bare levels the strained film's.", "hse06_gap_eV": 3.56, "r2scan_rvv10_gap_without_spin_orbit_coupling_eV": 2.41, "spin_orbit_coupling_included": true, "bare_ionisation_energy_eV": 8.46, "bare_electron_affinity_eV": 4.9}, "fit": "2 cells of ZnV₂O₆(10-1) on 2 of CaAgAs(10-10), with [010] along [1-210], in 61.2 Å² and 180 atoms; the film is strained by +2.7% and −5.0% in the plane and +0.1% along its normal", "values": {"valence_offset_eV": -3.21, "conduction_offset_eV": 0.29, "work_of_separation_J_per_m2": 1.17, "shortest_distance_across_A": 1.85, "interface_dipole_eV": 1.93, "alignment": "straddling (type I), with the lower conduction edge in CaAgAs and the higher valence edge in CaAgAs"}, "standard_errors": {"valence_offset_eV": 0.2, "conduction_offset_eV": 0.2, "interface_dipole_eV": 0.2}, "definitions": {"valence_offset_eV": "The film's valence edge less the substrate's.", "conduction_offset_eV": "The film's conduction edge less the substrate's.", "work_of_separation_J_per_m2": "The energy to part the interface into two relaxed slabs, with the film still strained.", "shortest_distance_across_A": "The shortest distance between an atom of the substrate and one of the film.", "interface_dipole_eV": "How far joining raises the film's levels against the substrate's, from where a common vacuum level puts them.", "standard_errors": "Rough allowances for tied endings, a field in a slab, charge in r²SCAN's bands or a semimetal's gap on the k-mesh. They aren't statistical, and leave out the method's own error."}, "search": ["the learned potential PET-MAD, with D3's dispersion, relaxed 48 placings of 3 pairs of endings, and has a work of separation of 1.31 J/m² for this one", "CaAgAs ends, before relaxing and in one cell of its face, in CaAgAs, Ag at 1.6 Å, As at 2.1 Å, Ca at 2.6 Å", "ZnV₂O₆ ends, before relaxing and in one cell of its face, in O, O at 0.4 Å, VO at 0.9 Å, ZnV at 1.3 Å"], "other_endings": ["in the same DFT with CaAgAs ending in Ca, As at 0.5 Å, Ag at 1.0 Å, CaAgAs at 2.6 Å, which ranks 0.10 J/m² behind: valence offset −3.48 eV, conduction offset +0.01 eV, dipole +2.38 eV and work of separation 1.06 J/m², with a bare ionisation energy of 2.60 eV for CaAgAs and O–Ca nearest across (its joined cell's furthest atom, of Ca, moved 1.05 Å; less sure, for charge in r²SCAN's own bands and the start of a reaction or of mixing)", "in the same DFT with CaAgAs ending in Ag, As at 0.5 Å, Ca at 1.0 Å, Ca at 2.1 Å, which ranks 0.23 J/m² behind: valence offset −3.46 eV, conduction offset +0.03 eV and work of separation 0.94 J/m², with a bare ionisation energy of 3.73 eV for CaAgAs and O–Ca nearest across (its joined cell's furthest atom, of Ca, moved 1.00 Å; less sure, for a field in a slab and charge in r²SCAN's own bands)"], "bonding": "shortest distance across 1.85 Å (O–As, the film's atom first); contacts within 1.17 times their covalent radii and 0.7 Å of both atoms' shortest: O–As 1.6 per nm² at 1.85 Å, O–Ca 8.2 per nm² at 2.26–2.37 Å, Zn–As 1.6 per nm² at 2.57 Å, Zn–Ca 1.6 per nm² at 2.96 Å, V–Ag 1.6 per nm² at 3.01 Å", "structure": {"cell_A": [[0.0, 7.18, 0.0], [-8.528, 0.0, 0.0], [0.0, 0.0, 56.0]], "symbols": "Ag As Ca Ca As Ag Ca Ag As Ag As Ca Ca As Ag Ca Ag As Ag As Ca Ca As Ag Ca Ag As Ag As Ca Ca As Ag Ca Ag As Ag As Ca Ca As Ag Ca Ag As Ag As Ca Ca As Ag Ca Ag As Ag As Ca Ca As Ag Ca Ag As Ag As Ca Ca As Ag Ca Ag As O O O V Zn V O O O O O O V Zn V O O O O O O V Zn V O O O O O O V Zn V O O O O O O V Zn V O O O O O O V Zn V O O O O O O V Zn V O O O O O O V Zn V O O O O O O V Zn V O O O O O O V Zn V O O O O O O V Zn V O O O O O O V Zn V O O O", "substrate_atoms": 72, "positions_from_the_learned_potential_A": [[-2.14, 1.23, 6.98], [-2.13, 3.75, 7.21], [-4.26, 5.64, 7.58], [-4.27, 2.27, 8.81], [-2.13, 7.16, 9.26], [-2.14, 4.5, 9.81], [-4.26, 6.58, 11.31], [-2.13, 1.82, 11.33], [-4.26, 3.61, 11.39], [-2.13, 4.49, 12.86], [-2.13, 0.0, 13.38], [-4.26, 2.1, 13.89], [-4.26, 5.69, 14.96], [-2.13, 3.59, 15.46], [-2.13, 0.9, 15.98], [-4.26, 2.97, 17.53], [-2.13, 5.39, 17.53], [-4.26, 7.18, 17.53], [-2.13, 0.9, 19.08], [-2.13, 3.59, 19.6], [-4.26, 5.69, 20.1], [-4.26, 2.1, 21.18], [-2.13, 7.18, 21.68], [-2.13, 4.49, 22.2], [-4.26, 6.56, 23.75], [-2.13, 1.8, 23.75], [-4.26, 3.59, 23.75], [-2.13, 4.49, 25.3], [-2.13, 0.01, 25.79], [-4.24, 2.1, 26.34], [-4.22, 5.69, 27.32], [-2.14, 3.58, 27.96], [-2.21, 0.96, 28.47], [-4.5, 3.0, 30.04], [-2.14, 5.54, 29.72], [-4.23, 7.16, 29.92], [-6.4, 1.23, 6.98], [-6.39, 3.75, 7.21], [-8.53, 5.64, 7.58], [-0.0, 2.27, 8.81], [-6.4, 7.16, 9.26], [-6.4, 4.5, 9.81], [-0.0, 6.58, 11.31], [-6.4, 1.82, 11.33], [-0.0, 3.61, 11.39], [-6.4, 4.49, 12.86], [-6.4, 0.0, 13.38], [0.0, 2.1, 13.89], [0.0, 5.69, 14.96], [-6.4, 3.59, 15.46], [-6.4, 0.9, 15.98], [0.0, 2.97, 17.53], [-6.4, 5.39, 17.53], [0.0, 7.18, 17.53], [-6.4, 0.9, 19.08], [-6.4, 3.59, 19.6], [0.0, 5.69, 20.1], [0.0, 2.1, 21.18], [-6.4, 7.18, 21.68], [-6.4, 4.49, 22.2], [0.0, 6.56, 23.75], [-6.4, 1.8, 23.75], [0.0, 3.59, 23.75], [-6.4, 4.49, 25.3], [-6.39, 7.18, 25.79], [-0.04, 2.08, 26.36], [-0.03, 5.61, 27.25], [-6.42, 3.57, 27.86], [-6.43, 0.96, 28.34], [-8.41, 2.93, 30.2], [-6.36, 5.65, 29.45], [-0.03, 7.18, 29.7], [-6.56, 6.58, 49.02], [-8.44, 4.84, 48.78], [-4.01, 6.2, 48.44], [-8.35, 6.45, 48.27], [-2.47, 4.96, 47.86], [-5.48, 6.38, 47.73], [-1.57, 6.77, 48.06], [-5.6, 4.6, 47.17], [-7.71, 6.4, 46.74], [-3.13, 1.06, 46.03], [-5.11, 6.41, 45.67], [-0.67, 1.05, 45.17], [-5.21, 1.02, 45.16], [-7.98, 6.41, 44.84], [-2.23, 4.61, 44.6], [-6.74, 4.63, 44.55], [-2.32, 6.42, 44.11], [-4.27, 4.59, 43.72], [-8.41, 6.49, 42.96], [-1.83, 4.64, 42.57], [-5.94, 6.34, 42.12], [-1.93, 6.38, 42.08], [-4.71, 4.64, 41.81], [-7.49, 6.49, 41.53], [-3.47, 6.54, 41.49], [-7.58, 4.64, 41.04], [-1.01, 6.38, 40.64], [-5.15, 1.1, 39.89], [-7.11, 6.44, 39.49], [-2.69, 0.96, 39.04], [-7.2, 0.99, 39.0], [-1.46, 6.43, 38.73], [-4.23, 4.7, 38.45], [-0.22, 4.74, 38.41], [-4.33, 6.43, 37.96], [-6.28, 4.59, 37.57], [-1.89, 6.49, 36.81], [-3.89, 4.67, 36.37], [-7.98, 6.46, 35.89], [-3.99, 6.45, 35.87], [-6.78, 4.72, 35.76], [-1.03, 6.46, 35.36], [-5.55, 6.53, 35.35], [-1.07, 4.67, 34.81], [-3.13, 6.43, 34.35], [-7.24, 1.16, 33.71], [-0.65, 6.44, 33.24], [-4.72, 1.37, 32.91], [-0.72, 1.06, 32.95], [-3.57, 6.93, 32.43], [-6.29, 4.72, 32.3], [-2.08, 4.44, 31.93], [-6.13, 6.45, 32.13], [-7.97, 4.67, 31.55], [-6.56, 2.99, 49.02], [-8.44, 1.25, 48.78], [-4.01, 2.61, 48.44], [-8.35, 2.86, 48.27], [-2.47, 1.37, 47.86], [-5.48, 2.79, 47.73], [-1.57, 3.18, 48.06], [-5.6, 1.01, 47.17], [-7.71, 2.81, 46.74], [-3.13, 4.65, 46.03], [-5.11, 2.82, 45.67], [-0.67, 4.64, 45.17], [-5.21, 4.61, 45.16], [-7.98, 2.82, 44.84], [-2.23, 1.02, 44.6], [-6.74, 1.04, 44.55], [-2.32, 2.83, 44.11], [-4.27, 1.0, 43.72], [-8.41, 2.9, 42.96], [-1.83, 1.05, 42.57], [-5.94, 2.75, 42.12], [-1.93, 2.79, 42.08], [-4.71, 1.05, 41.81], [-7.49, 2.9, 41.53], [-3.47, 2.95, 41.49], [-7.58, 1.05, 41.04], [-1.01, 2.79, 40.64], [-5.15, 4.69, 39.89], [-7.11, 2.85, 39.49], [-2.69, 4.55, 39.04], [-7.2, 4.58, 39.0], [-1.46, 2.84, 38.73], [-4.23, 1.11, 38.45], [-0.22, 1.15, 38.41], [-4.33, 2.84, 37.96], [-6.28, 1.0, 37.57], [-1.89, 2.9, 36.81], [-3.79, 1.04, 36.39], [-7.96, 2.87, 35.92], [-3.97, 2.83, 35.99], [-6.75, 1.1, 35.68], [-1.0, 2.87, 35.39], [-5.47, 2.73, 35.36], [-1.14, 1.08, 34.85], [-2.95, 2.94, 34.59], [-6.75, 4.49, 33.86], [-0.46, 2.88, 33.23], [-4.62, 4.25, 31.99], [-0.72, 4.64, 32.88], [-3.43, 2.95, 32.8], [-6.29, 1.11, 32.32], [-2.24, 1.33, 32.2], [-6.42, 2.61, 31.36], [-8.26, 0.85, 31.32]], "relaxed_positions_A": [[-2.14, 1.23, 6.98], [-2.13, 3.75, 7.21], [-4.26, 5.64, 7.58], [-4.27, 2.27, 8.81], [-2.13, 7.16, 9.26], [-2.14, 4.5, 9.81], [-4.26, 6.58, 11.31], [-2.13, 1.82, 11.33], [-4.26, 3.61, 11.39], [-2.13, 4.49, 12.86], [-2.13, 0.0, 13.38], [-4.26, 2.1, 13.89], [-4.26, 5.69, 14.96], [-2.13, 3.59, 15.46], [-2.13, 0.9, 15.98], [-4.26, 2.97, 17.53], [-2.13, 5.39, 17.53], [-4.26, 7.18, 17.53], [-2.13, 0.9, 19.08], [-2.13, 3.59, 19.6], [-4.26, 5.69, 20.1], [-4.26, 2.1, 21.18], [-2.13, 7.18, 21.68], [-2.13, 4.49, 22.2], [-4.26, 6.56, 23.75], [-2.13, 1.8, 23.75], [-4.26, 3.59, 23.75], [-2.13, 4.49, 25.3], [-2.13, 0.01, 25.8], [-4.25, 2.11, 26.33], [-4.22, 5.69, 27.35], [-2.15, 3.57, 27.97], [-2.16, 0.95, 28.44], [-4.49, 3.0, 30.03], [-2.14, 5.51, 29.75], [-4.2, 7.19, 29.92], [-6.4, 1.23, 6.98], [-6.39, 3.75, 7.21], [-8.53, 5.64, 7.58], [-0.0, 2.27, 8.81], [-6.4, 7.16, 9.26], [-6.4, 4.5, 9.81], [-0.0, 6.58, 11.31], [-6.4, 1.82, 11.33], [-0.0, 3.61, 11.39], [-6.4, 4.49, 12.86], [-6.4, 0.0, 13.38], [0.0, 2.1, 13.89], [0.0, 5.69, 14.96], [-6.4, 3.59, 15.46], [-6.4, 0.9, 15.98], [0.0, 2.97, 17.53], [-6.4, 5.39, 17.53], [0.0, 7.18, 17.53], [-6.4, 0.9, 19.08], [-6.4, 3.59, 19.6], [0.0, 5.69, 20.1], [0.0, 2.1, 21.18], [-6.4, 7.18, 21.68], [-6.4, 4.49, 22.2], [0.0, 6.56, 23.75], [-6.4, 1.8, 23.75], [0.0, 3.59, 23.75], [-6.4, 4.49, 25.3], [-6.39, 7.18, 25.78], [-0.05, 2.1, 26.35], [-0.04, 5.62, 27.31], [-6.43, 3.57, 27.87], [-6.5, 0.95, 28.3], [-8.42, 2.93, 30.23], [-6.35, 5.65, 29.49], [-0.04, 7.15, 29.76], [-6.6, 6.57, 49.04], [-8.48, 4.84, 48.81], [-4.04, 6.2, 48.47], [-8.39, 6.44, 48.29], [-2.51, 4.96, 47.89], [-5.51, 6.37, 47.75], [-1.61, 6.76, 48.09], [-5.64, 4.59, 47.2], [-7.74, 6.4, 46.76], [-3.17, 1.05, 46.06], [-5.15, 6.4, 45.7], [-0.71, 1.04, 45.2], [-5.25, 1.02, 45.18], [-8.02, 6.4, 44.86], [-2.26, 4.61, 44.63], [-6.78, 4.62, 44.57], [-2.36, 6.42, 44.14], [-4.3, 4.58, 43.75], [-8.44, 6.48, 42.99], [-1.87, 4.64, 42.6], [-5.98, 6.34, 42.15], [-1.97, 6.37, 42.1], [-4.75, 4.63, 41.83], [-7.52, 6.49, 41.56], [-3.51, 6.53, 41.51], [-7.62, 4.63, 41.06], [-1.05, 6.38, 40.67], [-5.19, 1.1, 39.91], [-7.14, 6.43, 39.52], [-2.72, 0.95, 39.07], [-7.24, 0.99, 39.03], [-1.49, 6.43, 38.76], [-4.27, 4.69, 38.48], [-0.25, 4.74, 38.44], [-4.36, 6.43, 37.99], [-6.32, 4.58, 37.59], [-1.93, 6.48, 36.84], [-3.94, 4.67, 36.42], [-7.98, 6.48, 35.95], [-3.98, 6.46, 35.88], [-6.77, 4.78, 35.78], [-1.02, 6.47, 35.4], [-5.55, 6.56, 35.38], [-1.06, 4.68, 34.85], [-3.15, 6.44, 34.38], [-7.23, 1.12, 33.71], [-0.68, 6.45, 33.29], [-4.7, 1.37, 32.95], [-0.73, 1.08, 32.98], [-3.55, 6.93, 32.4], [-6.28, 4.7, 32.34], [-2.05, 4.36, 31.93], [-6.08, 6.44, 32.12], [-7.94, 4.66, 31.59], [-6.6, 2.98, 49.04], [-8.48, 1.25, 48.81], [-4.04, 2.61, 48.47], [-8.39, 2.85, 48.29], [-2.51, 1.37, 47.89], [-5.51, 2.78, 47.75], [-1.61, 3.17, 48.09], [-5.64, 1.0, 47.2], [-7.74, 2.81, 46.76], [-3.17, 4.64, 46.06], [-5.15, 2.81, 45.7], [-0.71, 4.63, 45.2], [-5.25, 4.61, 45.18], [-8.02, 2.81, 44.86], [-2.26, 1.02, 44.63], [-6.78, 1.03, 44.57], [-2.36, 2.83, 44.14], [-4.3, 0.99, 43.75], [-8.44, 2.89, 42.99], [-1.87, 1.05, 42.6], [-5.98, 2.75, 42.15], [-1.97, 2.78, 42.1], [-4.75, 1.04, 41.83], [-7.52, 2.9, 41.56], [-3.51, 2.94, 41.51], [-7.62, 1.04, 41.06], [-1.05, 2.79, 40.67], [-5.19, 4.69, 39.91], [-7.14, 2.84, 39.52], [-2.72, 4.54, 39.07], [-7.24, 4.58, 39.03], [-1.49, 2.84, 38.76], [-4.27, 1.1, 38.48], [-0.25, 1.15, 38.44], [-4.36, 2.84, 37.99], [-6.32, 0.99, 37.59], [-1.93, 2.89, 36.84], [-3.81, 1.04, 36.45], [-7.96, 2.86, 35.97], [-3.98, 2.84, 35.99], [-6.75, 1.1, 35.67], [-1.0, 2.88, 35.43], [-5.48, 2.7, 35.37], [-1.14, 1.07, 34.87], [-2.95, 2.94, 34.61], [-6.75, 4.5, 33.9], [-0.43, 2.88, 33.29], [-4.61, 4.25, 31.99], [-0.72, 4.63, 32.91], [-3.42, 2.95, 32.79], [-6.25, 1.09, 32.34], [-2.22, 1.37, 32.19], [-6.39, 2.58, 31.38], [-8.27, 0.87, 31.35]], "largest_force_eV_per_A": 0.027}, "notes_on_the_results": {"warnings": ["In r²SCAN's narrower gaps the two crystals' bands overlap, so charge that passes between them may make the offsets too small.", "The comparison with measurements had no search of the whole zone, and took every spin–orbit shift from r²SCAN, so it doesn't test how the edges of CaAgAs are found here."]}, "run_times": ["structure search with the learned potential PET-MAD and D3 (180 atoms): 460 s on 16 vCPUs (Intel Xeon).", "r²SCAN+rVV10 potentials and edges of a bulk crystal in our DFT code, 2 runs (9 atoms): 6 to 8 s each on 16 vCPUs (AMD EPYC).", "HSE06 band edges of a bulk crystal in our DFT code, 2 runs (9 atoms): 9 to 12 s each on 16 vCPUs (AMD EPYC).", "r²SCAN+rVV10 relaxation of a slab in our DFT code, 7 runs (72 to 180 atoms): 43 to 834 s each on 16 vCPUs (AMD EPYC, Intel Xeon).", "r²SCAN+rVV10 single point of a slab in our DFT code, 7 runs (72 to 180 atoms): 72 to 966 s each on 16 vCPUs (AMD EPYC, Intel Xeon).", "HSE06 band edges of CaAgAs, at listed points and over the zone, in our DFT code (9 atoms): 65 s on 16 vCPUs (Intel Xeon).", "HSE06 band edges of CaAgAs over the zone, without and with spin–orbit coupling, each started from r²SCAN, in our DFT code (9 atoms): 1,268 s on 16 vCPUs (Intel Xeon).", "HSE06 band edges of ZnV₂O₆, at listed points and over the zone, in our DFT code (9 atoms): 15 s on 16 vCPUs (Intel Xeon)."]}